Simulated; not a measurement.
{"title": "Diffusion of Zn through V₂AlC, as an interstitial", "series": ["Guests in V₂AlC, between the sites", "Zn in conducting carbides, between the sites"], "method": "Plane-wave PAW DFT in our DFT code, in a neutral periodic cell of the ideal crystal, of fixed size, at 0 K, with no zero-point energy or spin–orbit coupling. The learned potential PET-OMat-S 1.0 proposed starting structures, and gives none of the values. r²SCAN relaxed them with quicker settings: a 2×2×2 k-mesh, a smearing of 0.2 eV, coarser grids, larger cores for a host's late metals, and plane waves that fade out around 390 eV. r²SCAN's energies are single points at those structures, on a 6×6×5 mesh (interpolated from a coarser one) with that cutoff at 390 eV and a search for lower electronic and magnetic states, and are extrapolated from a smearing of 0.1 eV to none. PBEsol, RPBE and optB86b-vdW gave single points on the coarse mesh, with spin only where r²SCAN has moments and with those structures stretched to each one's own lattice, and take r²SCAN's correction for the mesh.", "search": "The potential found 17 forms and tried 51 paths between them. r²SCAN then made 18 relaxations, screened the saddles that could matter by single points, and made 13 climbing-image elastic bands, from bent starts. No saddle's vibrations were calculated. The search lets the guest push out a host atom that stays near, but adds no other defect to the ideal crystal. This is diffusion through the perfect lattice, while in a real film grain boundaries are often much faster.", "definitions": "The migration barrier is the highest saddle of the lowest path found on which the guest can travel without end, over the defect's lowest form. The highest saddle over the guest's own element is the solution energy plus the barrier. The guest comes from hexagonal close-packed Zn. The host's formation energy takes its carbon from diamond. A relaxation volume is by how much the defect would swell the crystal at a fixed shape (which the bulk modulus also assumes), and directions are on the conventional cell's three axes.", "known_errors": "Interstitials' barriers in compounds haven't been checked against measurements. In tests, a final mesh 1.6 times as dense moved 9 barriers by 0.01 eV on average (0.4% of their size, and 0.03 eV at most), and 21 vacancies' formation energies by 0.03 eV on average (1.4% of their size, and 0.13 eV at most). Cells of twice the size moved 14 barriers by 0.09 eV on average (3.0% of their size, and 0.39 eV at most), and 12 vacancies' formation energies by 0.07 eV on average (2.3% of their size, and 0.29 eV at most). VASP in our DFT code's place moved 7 barriers by 0.01 eV on average (0.3% of their size, and 0.02 eV at most), and 4 vacancies' formation energies by 0.01 eV on average (0.3% of their size, and 0.02 eV at most). The search can miss a lower path or form. Of 53 routes that a test searched again, twice as hard and with other potentials, 4 ended with a saddle or a resting form over 0.1 eV lower, and 2 with one that much higher, by up to 23% of the barrier. ", "host": {"name": "V₂AlC", "structure": "layered MAX phase", "space_group": "P6_3/mmc (194)", "r²SCAN lattice constants, Å": [2.886, 2.886, 13.119], "r²SCAN bulk modulus, GPa": 185, "supercell": "128 sites, at least 11.54 Å from their images", "formation energy, eV per atom": {"r²SCAN": -0.62, "PBEsol": -0.58, "RPBE": -0.56, "optB86b-vdW": -0.57}}, "values": {"migration barrier, eV": {"r²SCAN": 0.48, "PBEsol": 0.46, "RPBE": 0.38, "optB86b-vdW": 0.42}, "solution energy, eV": {"r²SCAN": 2.8, "PBEsol": 2.76, "RPBE": 2.79, "optB86b-vdW": 2.68}, "highest saddle over the guest's own element, eV": {"r²SCAN": 3.29, "PBEsol": 3.22, "RPBE": 3.16, "optB86b-vdW": 3.11}, "directions": "That barrier is for travel within the (0 0 1) plane or any equivalent.", "migration barrier in all three dimensions (an upper bound), eV": {"r²SCAN": 6.91, "PBEsol": 7.05, "RPBE": 6.47, "optB86b-vdW": 6.8}, "agreement": "r²SCAN, PBEsol, RPBE and optB86b-vdW put the migration barrier from 0.38 to 0.48 eV, a spread of 21% of r²SCAN's value."}, "rates": {"about": "Each is log₁₀ of a rate in s⁻¹, as ν exp(−E/kT) with that functional's energy. ν is 2.1 THz, the frequency in a sine-shaped well of the limiting hop's r²SCAN height, length and mass. That leaves out the entropy and the number of equivalent hops, which can add two or more decades, and an error of 0.1 eV is 0.75 decades at 400 °C.", "one interstitial's passages over the highest saddle": {"100 °C": {"r²SCAN": 5.8, "PBEsol": 6.1, "RPBE": 7.2, "optB86b-vdW": 6.6}, "400 °C": {"r²SCAN": 8.7, "PBEsol": 8.8, "RPBE": 9.5, "optB86b-vdW": 9.1}, "800 °C": {"r²SCAN": 10.1, "PBEsol": 10.1, "RPBE": 10.5, "optB86b-vdW": 10.3}}}, "the lowest form, in r²SCAN": {"form": "The guest lies off the sites, 1.67 Å from the nearest.", "guest's nearest atoms' distances, Å": {"Al": [2.19, 2.19, 2.19], "V": [2.69, 2.69, 2.69, 2.69, 2.69, 2.69]}, "guest's moment, μB": 0.0, "relaxation volume, Å³": 13.4, "atoms around the guest (x y z from it, Å)": "Al 1.90 1.09 0.00; Al 0.00 -2.19 0.00; Al -1.89 1.10 0.00; V 1.44 -0.83 2.11; V 0.00 1.66 2.11; V -1.44 -0.83 2.11; V 1.44 -0.83 -2.11; V 0.00 1.66 -2.11; V -1.44 -0.83 -2.11; C 0.00 0.00 3.26; C 0.00 0.00 -3.26; Al -2.92 -1.69 0.00; Al 2.93 -1.69 0.00; Al 0.00 3.38 0.00"}, "the highest saddle, in r²SCAN": {"on a hop in which": "the guest moves 2.88 Å", "guest's nearest atoms' distances, Å": {"Al": [2.17, 2.43, 2.43], "V": [2.46, 2.46]}, "guest's moment, μB": 0.0, "relaxation volume, Å³": 14.5, "atoms around the guest (x y z from it, Å)": "Al 1.89 -1.08 0.00; Al -2.41 -0.33 0.00; Al -0.90 2.26 0.00; V -0.91 0.53 2.22; V -0.91 0.53 -2.22; Al -0.87 -2.84 0.00; V 0.59 -2.00 2.12; V 0.59 -2.00 -2.12; Al 2.03 2.19 0.00; V 2.04 0.50 2.12; V 2.04 0.50 -2.12"}, "path": {"about": "Energies here are r²SCAN's with the quicker settings, over form A, which is the lowest with the final ones. These hops can be repeated without end, and each round advances the guest by 2.89 Å along [1 0 0] on average.", "forms": {"A": {"energy, eV": 0.0, "form": "The guest lies off the sites, 1.67 Å from the nearest."}}, "hops": [{"from": "A", "to": "A", "in which": "the guest moves 2.88 Å", "top, eV": 0.49}]}, "run_times": ["r²SCAN relaxation of the perfect supercell, in our DFT code (128 atoms): 65 s on 16 vCPUs (AMD EPYC).", "r²SCAN single points at the full cutoff, on the fine mesh with a search for lower electronic states, and on the coarse mesh, in our DFT code (128 atoms): 1,558 s on 16 vCPUs (AMD EPYC).", "single points in PBEsol, RPBE, optB86b-vdW, in our DFT code (128 atoms): 207 s on 8 vCPUs (AMD EPYC).", "relaxations of a reference crystal or molecule in each functional, in our DFT code, 10 runs (1 to 8 atoms): 4 to 51 s each on 8 vCPUs (AMD EPYC, Intel Xeon).", "a search for forms and paths with the learned potential PET-OMat-S 1.0, which only proposes structures (129 atoms): 1,565 s on 8 vCPUs (AMD EPYC).", "a stretch of the search for the lowest path, which is many r²SCAN relaxations and elastic bands, in our DFT code (129 atoms): 448 s on one H100.", "r²SCAN single points at the full cutoff, on the fine mesh with a search for lower electronic states, and on the coarse mesh, in our DFT code, 3 runs (129 atoms): 55 to 56 s each on one H100.", "single points in PBEsol, RPBE, optB86b-vdW, in our DFT code (129 atoms): 40 s on one H100."]}